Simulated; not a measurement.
{"property": "nucleation of a metal on a surface: a small cluster, flat against heaped", "metal": "Re", "atoms": 3, "substrate": "Mo(110)", "series": ["Re clusters on Mo(110), by the number of atoms", "Clusters of 3 atoms on Mo(110), by the metal", "Clusters of 3 Re atoms, by the substrate"], "slab": "The slab was cut from the bulk crystal, and its lowest 48 atoms are held. Its cell has 96 atoms.", "method": "Plane-wave PAW DFT, with a dipole correction, a 3×3 k-mesh and 0.15 eV of Gaussian smearing, from which the energies are extrapolated to none. r²SCAN+rVV10 (cutoff 450 eV) chose the structures. RPBE (420 eV) and PBEsol (420 eV) relaxed those again wherever they give a value, with no wider search. Each of these has its own lattice constant. In the DFT code each final energy had a search for lower electronic states with collinear spins, which doesn't try every magnetic order. There is no spin–orbit, zero-point or thermal term, and no vibrations were calculated. The free atom is in each method's lowest state, which needn't be the real atom's.", "search": "The learned potentials PET-MAD-S v1.6.0 and PET-OMat-S v1.0.0 (with D3) relaxed 200 random, grown and altered starts, and any that split or came within 4.3 Å of its periodic image was dropped. r²SCAN+rVV10 at 450 eV on a 2×2 k-mesh shifted off Γ began to relax 6 of their low structures, and went on with 3, of which 1 had the full settings. A potential also chose some of the relaxations' steps, but every structure here ends on DFT's own forces (at most 0.06 eV/Å, or 0.08 in the other relaxed methods).", "definitions": "A cluster is heaped if an atom sits on top of others, or stands over 1.2 Å above one and clearly further from the slab, so an upright one counts. Any other is called flat, and can be tilted, puckered or even three-dimensional. Either may be a saddle. One under which a bond of the slab has parted counts apart, as reacted. Reactions, alloying and defects weren't searched for. But for their difference, the energies are of the lower of flat and heaped, and a positive binding is a gain.", "known_errors": "This method missed our own marks against measurements. In r²SCAN+rVV10, dimers' binding on metals had a median error of 47% (0.09 eV; always guessing the measured median gives 34%), too strong in 6 of 14, with the right sign in 10 of 11 changes over 0.1 eV. Lone atoms' binding, nearly all on metals, had a median error of 26% (0.53 eV; always guessing the measured median gives 15%), too strong in 21 of 26, with the right sign in 48 of 62 changes over 0.1 eV. Whether the flat cluster of six is the lower gave the observed wetting in 50 of 59 pairs, and wrongly said 'wets' in 9 and 'does not wet' in 0, while guessing that metals alone are wetted gets 50. No nitride, silica or passivated face was among these. A search of twice the effort from another seed, on 25 random pairs of this sort, ended over 0.1 eV lower for 8 of 129 structures and as much higher for 1 (by at most 1.2 eV, or 11% of that one's binding against free atoms). It found 6 forms that the first hadn't, and missed 3. With a denser mesh (and a metal one layer thicker) or a wider sheet, the binding per atom of 12 clusters of four against free atoms moved by at most 0.09 eV (2%). Heaped less flat moved by at most 0.11 eV (10% of its mean size), but for one case whose new search missed the lowest heap, by 2.0 eV.", "energies_eV": {"binding per atom, against lone adatoms": {"r²SCAN+rVV10": 0.21, "RPBE": 0.15, "PBEsol": 0.23}, "binding of the last atom, against a lone adatom": {"r²SCAN+rVV10": 0.5, "RPBE": 0.4, "PBEsol": 0.53}, "energy per atom over the bulk metal": {"r²SCAN+rVV10": 1.25, "RPBE": 1.02, "PBEsol": 1.26}, "binding per atom, against free atoms": {"r²SCAN+rVV10": 6.71, "RPBE": 6.02, "PBEsol": 7.53}}, "agreement_on_the_sign": {"binding per atom, against lone adatoms": "all 3 methods agree"}, "forms_not_found": {"heaped": "Of the heaped structures that r²SCAN+rVV10 followed, 1 became flat."}, "structures_in_r²SCAN+rVV10": {"surface_cell_ang": [[10.89, -7.7], [7.26, 10.27]], "flat": {"shape": "planar", "raised_atoms": 0, "distances_between_neighbours_ang": [2.53, 2.53], "each_atom's_nearest_in_the_slab_ang": ["Mo 2.37, Mo 2.48", "Mo 2.40, Mo 2.53", "Mo 2.37, Mo 2.48"], "heights_over_the_clean_slab's_highest_atom_but_H_ang": [1.92, 1.96, 1.92], "largest_move_of_a_slab_atom_but_H_ang": 0.14, "bader_charge_e": -1.26, "atoms'_Hirshfeld_moments_muB": [0.0, 0.0, 0.0], "moment_of_the_cell_muB": 0.0, "work_function_eV": 4.43, "binding_within_the_cluster_lifted_off_and_frozen_eV": 4.69, "binding_of_that_frozen_cluster_to_the_slab_eV": 15.44, "distance_to_its_periodic_image_ang": 9.0, "atoms_from_its_middle_ang": ["Re -1.51 1.60 -0.01", "Re -0.50 -0.71 0.03", "Re 2.02 -0.89 -0.01"], "nearest_slab_atoms_ang": ["Mo -2.49 0.43 -1.82", "Mo 1.23 -2.20 -1.82", "Mo 0.36 0.51 -1.85", "Mo 3.02 0.42 -1.86", "Mo -0.61 2.98 -1.86", "Mo -1.49 -2.11 -1.84", "Mo 3.93 -2.17 -1.84", "Mo -3.36 2.98 -1.84"]}}, "lone_adatom": {"binding_against_the_free_atom_eV": {"r²SCAN+rVV10": 6.51, "RPBE": 5.87, "PBEsol": 7.3}, "in_r²SCAN+rVV10": {"each_atom's_nearest_in_the_slab_ang": ["Mo 2.37, Mo 2.37"], "heights_over_the_clean_slab's_highest_atom_but_H_ang": [1.78], "largest_move_of_a_slab_atom_but_H_ang": 0.12, "bader_charge_e": -0.56, "atoms'_Hirshfeld_moments_muB": [0.0], "moment_of_the_cell_muB": 0.0, "work_function_eV": 4.53}}, "free_atom's_unpaired_electrons": {"r²SCAN+rVV10": 5.0, "RPBE": 5.0, "PBEsol": 5.0}, "bulk_metal_cohesive_energy_eV": {"r²SCAN+rVV10": 7.96, "RPBE": 7.04, "PBEsol": 8.79}, "clean_slab_in_r²SCAN+rVV10": {"work_function_eV": 4.75}, "other_runs": "Those of the lone adatom, the clean slab and the other references are in this pair's record of two atoms, and each smaller cluster's in its own.", "run_times": ["search for a cluster's structures on the learned potential PET-MAD-S v1.6.0 (99 atoms): 317 s on 8 vCPUs (Intel Xeon).", "search for a cluster's structures on the learned potential PET-OMat-S v1.0.0 (99 atoms): 185 s on 8 vCPUs (Intel Xeon).", "r²SCAN+rVV10 points of a first look at a cluster (first steps chosen on PET-MAD-S v1.6.0, corrected to them), in the DFT code, 4 runs (99 atoms): 27 to 35 s each on one H100.", "r²SCAN+rVV10 points of a first look at a cluster (first steps chosen on PET-OMat-S v1.0.0, corrected to them), in the DFT code, 2 runs (99 atoms): 27 to 30 s each on one H100.", "r²SCAN+rVV10 points that relax a cluster (first steps chosen on PET-MAD-S v1.6.0, corrected to them), in the DFT code, 2 runs (99 atoms): 23 to 92 s each on one H100.", "r²SCAN+rVV10 points that relax a cluster, with the search for lower states (first steps chosen on PET-MAD-S v1.6.0, corrected to them), in the DFT code (99 atoms): 74 s on one H100.", "RPBE points that relax a cluster, with the search for lower states (first steps chosen on PET-MAD-S v1.6.0, corrected to them), in the DFT code (99 atoms): 32 s on one H100.", "PBEsol points that relax a cluster, with the search for lower states (first steps chosen on PET-MAD-S v1.6.0, corrected to them), in the DFT code (99 atoms): 40 s on one H100.", "r²SCAN+rVV10 single points of a cluster lifted off its slab, with the search for lower states, in the DFT code (3 atoms): 21 s on one H100."]}